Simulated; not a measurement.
{"material": "P-3m1 SnSe₂(0001) on Fm-3m RbCl(100)", "family": "junctions of semiconductors and insulators", "design": {"substrate": "RbCl", "film": "SnSe2", "fit": 1}, "method": "One abrupt interface between two stoichiometric slabs in vacuum, at 0 K, with the film strained to the substrate. Indices are on the axes of each space group's standard setting. Each crystal was relaxed beforehand in r²SCAN+rVV10 in VASP. The learned potential PET-MAD ranked its faces and endings, and with D3 chose the arrangement, and but for magnetic metals and some other magnets set the film's thinning and inner displacements and each slab's far face, which DFT holds as they are. r²SCAN+rVV10 in our DFT code (PAW, 480 eV, dipole correction) relaxed up to 6 Å on each side of the interface, and the same atoms of each slab alone, for up to three pairs of endings. The values are those of the pair with the highest work of separation less the cost of its two cuts, which is the potential's less what the bare slabs gain in DFT. Band edges are those of the unstrained bulk crystals in HSE06, plus any spin–orbit shift from r²SCAN in VASP, lined up by the atoms' potentials in each slab's middle, and followed to the interface along any field there.", "check_against_measurements": {"summary": "The valence offsets were compared with published measurements on 103 pairs, whatever face was measured, and the conduction offsets on 40, many of them derived from measured gaps. They were 0.91 and 0.93 eV off (root mean square). Half of the valence offsets were within 0.38 eV, but 19 missed by over 1 eV, and the worst by 3.9 eV. Sorted afterwards, those with a face that is said to be made neutral by a partly filled plane, or with a warning of a field, did no better than predicting no change, and those with a gap of over 6 eV were about 1.2 eV off. The work and the dipole are unchecked. About a fifth of the library was added after this comparison: most of its magnets, ordered alloys and semimetals, every crystal of over 24 atoms, and those with Pr, Nd or a noble gas.", "properties": {"valence offset": {"bar": "missed, with a mean error in a change of 0.92 eV, against a bar of 0.35 and 1.76 for predicting no change", "least_change_taken_as_resolved": "0.95 eV"}, "conduction offset": {"bar": "missed, with a mean error in a change of 0.70 eV, against a bar of 0.35 and 1.42 for predicting no change", "least_change_taken_as_resolved": "0.95 eV"}}}, "known_limit": "Our DFT code often warns that a k-mesh, which is shifted off Γ, lacks the crystal's symmetry. For 107 bulk crystals with that warning, the HSE06 gaps were within 0.1 eV of VASP's. Its effect on the slabs is untested.", "warnings": ["Nothing tests how far the two crystals would react in time, or whether this interface could be grown. Other faces, endings or oxygen contents can give very different values."], "substrate": {"formula": "RbCl", "space_group": "Fm-3m", "lattice_lengths_A": [6.553, 6.553, 6.553], "face": "(100)", "cells_in_the_ending": 1, "outer_planes_before_relaxing": "RbCl, RbCl at 3.3 Å", "on_the_relaxed_bare_face": "each element's outermost atom lies at a depth of 0.0 Å for Cl and 0.0 Å for Rb", "hse06_gap_eV": 6.29, "r2scan_rvv10_gap_without_spin_orbit_coupling_eV": 5.52, "spin_orbit_coupling_included": true, "bare_ionisation_energy_eV": 6.94, "bare_electron_affinity_eV": 0.65}, "film": {"formula": "SnSe2", "space_group": "P-3m1", "lattice_lengths_A": [3.835, 3.835, 6.22], "face": "(0001)", "cells_in_the_ending": 1, "outer_planes_before_relaxing": "Se, Sn at 1.6 Å", "on_the_relaxed_bare_face": "each element's outermost atom lies at a depth of 0.0 Å for Se and 1.6 Å for Sn", "note": "The lattice lengths are the unstrained crystal's, and the bare levels the strained film's.", "hse06_gap_eV": 1.27, "r2scan_rvv10_gap_without_spin_orbit_coupling_eV": 0.89, "spin_orbit_coupling_included": true, "bare_ionisation_energy_eV": 6.47, "bare_electron_affinity_eV": 5.2}, "fit": "5 cells of SnSe₂(0001) on 3 of RbCl(100), with [1-100] along [001], in 64.4 Å² and 96 atoms; the film is strained by +2.5% and −1.3% in the plane and −0.4% along its normal", "values": {"valence_offset_eV": 0.7, "conduction_offset_eV": -4.32, "work_of_separation_J_per_m2": 0.21, "shortest_distance_across_A": 3.65, "interface_dipole_eV": 0.23, "alignment": "straddling (type I), with the lower conduction edge in SnSe₂ and the higher valence edge in SnSe₂"}, "standard_errors": {}, "definitions": {"valence_offset_eV": "The film's valence edge less the substrate's.", "conduction_offset_eV": "The film's conduction edge less the substrate's.", "work_of_separation_J_per_m2": "The energy to part the interface into two relaxed slabs, with the film still strained.", "shortest_distance_across_A": "The shortest distance between an atom of the substrate and one of the film.", "interface_dipole_eV": "How far joining raises the film's levels against the substrate's, from where a common vacuum level puts them."}, "search": ["the learned potential PET-MAD, with D3's dispersion, relaxed 32 placings, and has a work of separation of 0.28 J/m² for this one", "RbCl ends, before relaxing and in one cell of its face, in RbCl, RbCl at 3.3 Å", "SnSe₂ ends, before relaxing and in one cell of its face, in Se, Sn at 1.6 Å"], "other_endings": [], "bonding": "shortest distance across 3.65 Å (Se–Rb, the film's atom first); contacts within 1.17 times their covalent radii and 0.7 Å of both atoms' shortest: Se–Rb 7.8 per nm² at 3.65–3.89 Å", "structure": {"cell_A": [[4.634, 4.634, 0.0], [-9.268, 4.634, 0.0], [0.0, 0.0, 56.0]], "symbols": "Rb Cl Rb Cl Rb Cl Rb Cl Rb Cl Rb Cl Rb Cl Rb Cl Rb Cl Rb Cl Rb Cl Rb Cl Rb Cl Rb Cl Rb Cl Rb Cl Rb Cl Rb Cl Se Sn Se Se Sn Se Se Sn Se Se Sn Se Se Sn Se Se Sn Se Se Sn Se Se Sn Se Se Sn Se Se Sn Se Se Sn Se Se Sn Se Se Sn Se Se Sn Se Se Sn Se Se Sn Se Se Sn Se Se Sn Se Se Sn Se Se Sn Se", "substrate_atoms": 36, "positions_from_the_learned_potential_A": [[-2.32, 6.95, 7.35], [-4.64, 4.64, 7.35], [-4.63, 4.64, 10.61], [-2.31, 6.96, 10.6], [-2.32, 6.95, 13.9], [-4.63, 4.63, 13.9], [-4.63, 4.63, 17.17], [-2.32, 6.95, 17.17], [-2.31, 6.94, 20.49], [-4.62, 4.63, 20.42], [-4.62, 4.62, 23.8], [-2.3, 6.95, 23.67], [2.31, 2.32, 7.35], [-0.0, 0.0, 7.35], [-9.26, 4.64, 10.61], [2.32, 2.32, 10.6], [2.32, 2.32, 13.9], [0.0, 0.0, 13.9], [0.0, 0.0, 17.17], [2.32, 2.32, 17.17], [-6.94, 6.94, 20.49], [-4.62, 9.26, 20.42], [-9.24, 4.63, 23.79], [-6.94, 6.94, 23.66], [-2.32, 2.32, 7.35], [-0.0, 4.64, 7.35], [0.01, 4.64, 10.61], [-2.31, 2.32, 10.6], [-2.32, 2.32, 13.9], [-0.0, 4.63, 13.9], [-0.0, 4.63, 17.17], [-2.32, 2.32, 17.17], [-2.31, 2.31, 20.49], [0.01, 4.63, 20.42], [0.01, 4.62, 23.8], [-2.29, 2.31, 23.66], [-1.35, 6.82, 48.65], [-0.74, 4.65, 47.09], [0.81, 6.2, 45.52], [-1.35, 6.82, 42.5], [-0.74, 4.66, 40.94], [0.8, 6.2, 39.36], [-1.35, 6.82, 36.3], [-0.74, 4.66, 34.74], [0.8, 6.2, 33.17], [-1.37, 6.83, 30.15], [-0.72, 4.67, 28.61], [0.79, 6.21, 27.03], [-8.77, 4.97, 48.65], [-3.52, 7.43, 47.09], [-6.61, 4.34, 45.52], [-8.77, 4.97, 42.5], [-3.52, 7.44, 40.94], [-6.61, 4.34, 39.36], [-8.77, 4.97, 36.3], [-3.52, 7.44, 34.74], [-6.61, 4.34, 33.17], [-8.76, 4.98, 30.14], [-3.52, 7.46, 28.59], [-6.61, 4.37, 27.01], [-5.06, 5.89, 48.65], [-4.44, 3.73, 47.09], [-2.9, 5.27, 45.52], [-5.06, 5.89, 42.5], [-4.45, 3.73, 40.94], [-2.9, 5.27, 39.36], [-5.06, 5.89, 36.3], [-4.45, 3.73, 34.74], [-2.9, 5.27, 33.17], [-5.07, 5.92, 30.15], [-4.45, 3.75, 28.61], [-2.91, 5.27, 27.03], [-2.28, 3.11, 48.65], [-1.66, 0.95, 47.09], [-0.12, 2.49, 45.52], [-2.28, 3.11, 42.5], [-1.67, 0.95, 40.94], [-0.12, 2.49, 39.36], [-2.28, 3.11, 36.3], [-1.67, 0.95, 34.74], [-0.12, 2.49, 33.17], [-2.28, 3.11, 30.15], [-1.65, 0.96, 28.59], [-0.12, 2.51, 27.01], [1.43, 4.04, 48.65], [-7.22, 6.51, 47.09], [-5.68, 8.05, 45.52], [1.43, 4.04, 42.5], [-7.23, 6.51, 40.94], [-5.69, 8.05, 39.36], [1.43, 4.04, 36.3], [-7.23, 6.51, 34.74], [-5.69, 8.05, 33.17], [1.44, 4.04, 30.15], [-7.23, 6.52, 28.58], [-5.68, 8.08, 27.02]], "relaxed_positions_A": [[-2.32, 6.95, 7.35], [-4.64, 4.64, 7.35], [-4.63, 4.64, 10.61], [-2.31, 6.96, 10.6], [-2.32, 6.95, 13.9], [-4.63, 4.63, 13.9], [-4.63, 4.63, 17.17], [-2.32, 6.95, 17.17], [-2.31, 6.95, 20.46], [-4.62, 4.63, 20.46], [-4.62, 4.63, 23.73], [-2.3, 6.95, 23.72], [2.31, 2.32, 7.35], [-0.0, 0.0, 7.35], [-9.26, 4.64, 10.61], [2.32, 2.32, 10.6], [2.32, 2.32, 13.9], [0.0, 0.0, 13.9], [0.0, 0.0, 17.17], [2.32, 2.32, 17.17], [-6.94, 6.95, 20.46], [-4.62, 9.26, 20.46], [-9.24, 4.64, 23.72], [-6.94, 6.94, 23.71], [-2.32, 2.32, 7.35], [-0.0, 4.64, 7.35], [0.01, 4.64, 10.61], [-2.31, 2.32, 10.6], [-2.32, 2.32, 13.9], [0.0, 4.63, 13.9], [0.0, 4.63, 17.17], [-2.32, 2.32, 17.17], [-2.31, 2.31, 20.46], [0.01, 4.63, 20.46], [0.01, 4.63, 23.73], [-2.3, 2.32, 23.72], [-1.35, 6.83, 48.65], [-0.74, 4.67, 47.09], [0.81, 6.21, 45.53], [-1.36, 6.83, 42.51], [-0.74, 4.67, 40.94], [0.8, 6.21, 39.37], [-1.36, 6.83, 36.31], [-0.74, 4.67, 34.74], [0.8, 6.21, 33.17], [-1.37, 6.83, 30.13], [-0.73, 4.67, 28.58], [0.79, 6.21, 27.0], [-8.77, 4.98, 48.65], [-3.52, 7.45, 47.09], [-6.61, 4.36, 45.53], [-8.77, 4.98, 42.51], [-3.52, 7.45, 40.94], [-6.61, 4.36, 39.37], [-8.77, 4.98, 36.31], [-3.52, 7.45, 34.74], [-6.61, 4.36, 33.17], [-8.77, 4.98, 30.13], [-3.52, 7.45, 28.56], [-6.61, 4.37, 26.99], [-5.06, 5.91, 48.65], [-4.44, 3.74, 47.09], [-2.9, 5.29, 45.53], [-5.06, 5.91, 42.51], [-4.45, 3.74, 40.94], [-2.91, 5.28, 39.37], [-5.06, 5.91, 36.31], [-4.45, 3.74, 34.74], [-2.91, 5.28, 33.17], [-5.07, 5.91, 30.13], [-4.45, 3.75, 28.58], [-2.9, 5.27, 27.0], [-2.28, 3.13, 48.65], [-1.66, 0.96, 47.09], [-0.12, 2.5, 45.53], [-2.28, 3.13, 42.51], [-1.67, 0.96, 40.94], [-0.13, 2.5, 39.37], [-2.28, 3.13, 36.31], [-1.67, 0.96, 34.74], [-0.13, 2.5, 33.17], [-2.28, 3.11, 30.13], [-1.66, 0.96, 28.56], [-0.11, 2.5, 26.99], [1.43, 4.05, 48.65], [-7.22, 6.52, 47.09], [-5.68, 8.07, 45.53], [1.42, 4.05, 42.51], [-7.23, 6.52, 40.94], [-5.69, 8.06, 39.37], [1.42, 4.05, 36.31], [-7.23, 6.52, 34.74], [-5.69, 8.06, 33.17], [1.43, 4.04, 30.13], [-7.23, 6.51, 28.55], [-5.67, 8.08, 27.0]], "largest_force_eV_per_A": 0.015}, "run_times": ["structure search with the learned potential PET-MAD and D3 (96 atoms): 125 s on 16 vCPUs (AMD EPYC).", "r²SCAN+rVV10 potentials and edges of a bulk crystal in our DFT code, 2 runs (2 to 3 atoms): 4 to 5 s each on 16 vCPUs (AMD EPYC, Intel Xeon).", "HSE06 band edges of a bulk crystal in our DFT code, 2 runs (2 to 3 atoms): 5 to 6 s each on 16 vCPUs (AMD EPYC).", "r²SCAN+rVV10 relaxation of a slab in our DFT code, 3 runs (36 to 96 atoms): 39 to 426 s each on 16 vCPUs (AMD EPYC, Intel Xeon).", "r²SCAN+rVV10 single point of a slab in our DFT code, 3 runs (36 to 96 atoms): 21 to 236 s each on 16 vCPUs (AMD EPYC, Intel Xeon)."]}